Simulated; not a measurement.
{"formula": "CoPd2Pt5", "space_group": "I4/mmm", "property": "orbital make-up of the electronic states", "method": {"name": "r²SCAN, with Löwdin's projections of the states", "program": "our DFT code", "known_error": "In our tests on 61 crystals, our DFT code and VASP agreed within 0.05 eV on a centre and 1 point on a share nine times in ten, but another choice of orbitals often changes a share by 10 to 60% of itself, and typically moves a centre by 0.1 eV, or by 0.3 for an early metal's d and 0.7 for a metal's p."}, "notes": ["Our DFT code projects the states on free atoms' orbitals, made orthogonal by Löwdin's method, and our own script averages over energy, so counts and shares are approximate.", "A shell's centre is the mean energy of the middle 80% of its filled states, over all its element's atoms, and its marks are the means around their 10% and 90% points. Its count includes its share of the bonds, so a formally empty shell has one too.", "Energies are from the Fermi level, and states are counted down to −12 eV. A shell may have gaps between its marks, so its centre is a mean and needn't be a level. Weight in a distant band can pull a mark far out, and the centre too.", "Densities of states are of both spins, and are converged to about 5%, except beside narrow peaks and in dips. Those at the Fermi level are averaged over about 0.1 eV, so beside a steep edge they take in its tail.", "The rest of the states lies in shells that aren't named, such as most elements' outer s, or in no orbital, as between the atoms. Most metals' empty p shells aren't projected on, so their neighbours' counts and shares take in part of that weight.", "These states are calculated without spin–orbit coupling, which would split Pt 5d.", "The remaining notes are on the crystal's structure and ground state.", "A non-collinear magnetic order, of which none was calculated, may be lower.", "r²SCAN can give a metal moments that are too large, or that the real one lacks, and can choose the wrong order."], "values": {"filled_shells": {"Co 3d": {"electrons_per_atom": 7.5, "centre_eV": -2.85, "lower_mark_eV": -5.3, "upper_mark_eV": -0.7}, "Pd 4d": {"electrons_per_atom": 9.3, "centre_eV": -2.73, "lower_mark_eV": -5.2, "upper_mark_eV": -0.6}, "Pt 5d": {"electrons_per_atom": 8.9, "centre_eV": -3.47, "lower_mark_eV": -6.0, "upper_mark_eV": -0.8}}, "states_at_the_fermi_level_per_eV_per_atom": 1.06, "mean_states_per_eV_per_atom_in_ranges_from_the_fermi_level": {"−1.5 to 0 eV": 1.34, "−0.3 to 0 eV": 1.08, "0 to 0.3 eV": 1.03, "0 to 1.5 eV": 0.64}, "shares_at_the_fermi_level_percent": {"Pt 5d": 62, "Pd 4d": 25, "Co 3d": 6, "the rest": 7}, "states_at_the_fermi_level_per_eV_per_atom_of_its_element": {"Co 3d": 0.54, "Pd 4d": 1.07, "Pt 5d": 1.05}}, "structure": {"cell": {"a": 3.887, "c": 15.661}, "sites": [["Co", "2a", 0, 0, 0], ["Pd", "4e", 0, 0, 0.2529], ["Pt", "2b", 0, 0, 0.5], ["Pt", "8g", 0, 0.5, 0.1211]], "relaxed_in": "r²SCAN", "starting_structure": "a guess, made by putting other elements into another crystal's structure, and relaxing or resizing it with learned potentials"}, "ground_state": {"method": "r²SCAN", "program": "our DFT code", "energy_above_hull_meV_per_atom": 0, "magnetic_order": "antiferromagnetic"}, "notes_on_the_results": {"notes": ["Within 1.5 eV of the Fermi level the density of states, per eV and atom and averaged over about 0.1 eV, is highest (1.52) at −1.25 eV. Within 1.5 eV of the Fermi level it is lowest (0.33) at the upper end of that range."]}, "run_times": {"this_property": ["Our DFT code, r²SCAN single point with density of states (16 atoms, 500 k-points, 2,601-point k-mesh for the density of states, spin-polarised): 3.6 min on 16 vCPUs (AMD EPYC)."]}}